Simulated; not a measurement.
{"film": "amorphous In–Ga–Mg oxide (In:Ga:Mg = 1:1:1)", "defect": "an oxygen vacancy", "series": "Oxygen vacancies in amorphous In–Ga–Mg oxide (In:Ga:Mg = 1:1:1), from site to site", "method": "Plane-wave PAW DFT in our DFT code, at the one k-point (¼, ¼, ¼) and at the film's own fixed lattice. r²SCAN found the structures, with the middle of a smooth cutoff at 330 eV in the searches and then at 540 eV. HSE06, DD-PBE0 and HISS are single points at those structures, at 510 eV. DD-PBE0 has 1/ε∞ = 0.3 of exact exchange, by the film's calculated ε∞, and HISS is a double range-separated hybrid. An even number of electrons was relaxed without spin, and then tested for a lower magnetic state in r²SCAN, but in the hybrids only at saddles with a narrow gap. \"HSE06, relaxed\" is no single point, but has each structure converged again in HSE06. At each charge DFT relaxed starting structures about the site, and for a full shell that stayed there a learned potential proposed more. The lowest form at the site was taken, which needn't be the lowest in the cell. Where hops were searched, it then settled, step by step, into any lower minimum that it reaches with its electrons kept, either over less than 0.2 eV or, if that minimum is no hop away, by a way no higher than its lowest hop. Values are for the settled form unless they say otherwise. A vacancy lies at that O site of the perfect film which is left over when all O are matched to those by the least movement, so it can move while trapped electrons stay on some of the same metals. An ionised one often settles at another site, and its main level then includes that move. Annealing, which wasn't done, would let an ionised one find lower sites and the glass close up further about it, and so raise its levels. Where no other start held two electrons, some moved metals or an O by 1 to 3 Å to make room for them, and how fast such a form arises is unknown. A hop moves an O or H by over 1.5 Å to another site, or changes what an H is bonded to. It keeps any trapped electrons at every minimum and saddle on its way, and in r²SCAN has a barrier back of at least 0.15 eV. Its barrier is r²SCAN's highest saddle over the start, with no zero-point energy or correction for images. Where it has several, those within 0.1 eV of that one were tested too, and some lower ones, as where its prefactor is large. Its rate adds the waiting time over any of them that lengthens the wait by a quarter or more in some method. An untested one may still be the slowest. A rate is along that one way, and counts no time in any minimum but the start. A hop's end may fall further. A single hop may be undone, so these aren't the activation energies of diffusion. Climbing-image nudged elastic bands (NEBs) ran towards the likeliest neighbouring minima. A saddle was sought at each hump, and any that converged was relaxed down both sides, until saddles, or NEBs with no hump, joined the two ends, or a few rounds had run. The lowest hops found are given, with each sort of end in turn. Rates are from harmonic transition-state theory with quantum modes and no thermal expansion, times Skodje and Truhlar's tunnelling factor for a parabolic barrier. A prefactor is one saddle's rate divided by exp(−barrier/kT), so it includes the zero-point energy, which the barrier leaves out. Every method's rate has r²SCAN's prefactor, in which any other mode within 15 cm⁻¹ of zero counts as 15. The modes are the whole cell's, at the lower cutoff. Structures and charges are r²SCAN's. A metal counts as bonded to O and to H within 2.65 and 2.45 Å for In, 2.35 and 2.2 Å for Ga and 2.65 and 2.45 Å for Mg. A bond to O is broken or made if it passes that by 0.15 Å on both sides. Coordinates are in Å from the O, the vacant site, the H or the middle of two H.", "film's_making": "The film is modelled by 6 cubic and periodic cells of 154 atoms, with no surface and no hydrogen of their own. They're fully oxidised (In at +3, Ga at +3, Mg at +2), so no cation dopes them, and they have no carriers. A learned potential cooled each from a melt, at 30 K/ps from 1,900 to 700 K, at no pressure. Its cations began mixed at random, and cells so small can't show whether they would separate. r²SCAN relaxed the cells to zero pressure, though a cube keeps a shear stress, mostly of 1 to 2 GPa, and aged them: it put a vacancy (neutral, and +2) or a proton at each O, or a hydride beside each metal atom, relaxed, undid that and relaxed again, and kept forms that were over 0.04 eV lower with no O–O or metal–metal bond. A wider search can still find lower ones. A sputtered or ALD film isn't made so, and its structure may differ.", "known_errors": "A random sample of defects was repeated, across some tens of amorphous oxides of In or Sn with various other cations. At the same structures, 55 r²SCAN barriers differed in VASP by 0.04 eV (root mean square; 5% of their mean). Against the RPA at the same structures, 227 barriers differed by 14% of their mean in r²SCAN, 8% in HSE06, 7% in DD-PBE0 and 18% in HISS (root mean squares). On average r²SCAN's were 7% lower, and HISS's 7% higher. The following tests are of the same methods in amorphous In–Ga–Zn oxides, and not in this film. At 34 sites r²SCAN's search was repeated with twice the effort and another seed. Of their 50 lowest barriers, 37 stayed within 0.05 eV. The rest moved by a median of 24%, and three several-fold, mostly as the defect began in another form. At the full cutoff and with opposite finite differences, 12 hops' r²SCAN prefactors moved by 0.08 of a decade (root mean square; 20%), but the harmonic approximation itself wasn't tested. Converged again in cells eight times as large, in r²SCAN at the lower cutoff, 61 barriers moved by 0.10 eV (root mean square; 12% of their mean), and most where the defect rearranges the film widely. Nine more had saddles whose filled level lay over r²SCAN's conduction edge or within 0.3 eV of it, and at least four of those ionised. Even with their electrons kept at the defect, the nine fell by 25% on average (17% in HSE06 at those structures), and two by over 75%. ", "lab_check": "Nothing that this method gives for defects in this film has been checked against measurements. Against six measured amorphous oxides with Sn or Mg, HSE06's gaps were on average 31% too narrow, and HISS's and DD-PBE0's 12 and 15% off (root mean squares). What follows is of the same method in oxides of In, Ga and Zn alone. We found no measured barrier or rate that is known to be this defect's, so these values are unchecked. Models of films' anneals and transistors' drift that were built on like calculations have missed their tests against measurements.", "cell": {"atoms": "In22 Ga22 Mg22 O88", "side_Å": 12.36, "film's_density_g/cm³": 5.2}, "site": "cell 3, site 107 (InGaMg), an O that was chosen at random, apart from its cell's others", "charges": [{"charge": "+2", "start": {"vacant_O_site_in_the_perfect_film": {"its_metals_(and_how_many_O_each_has)": "Ga at 1.84 Å (4 O), Mg at 2.06 Å (6 O), In at 2.07 Å (5 O)", "Bader_charge_e": -1.36, "electron's_potential_energy_over_the_mean_at_O_eV": 0.28}}, "search": "14 relaxations at neighbouring places, 29 NEBs and 32 saddles", "hops": [{"hop": "the vacancy moves", "saddles_on_the_way": 2, "film's_change": {"furthest_move": "O by 2.61 Å", "move_over_0.5_Å": "3 O, 1 Ga and 2 In", "bonds_broken": "3 In–O and 1 Mg–O", "bonds_made": "1 In–O and 4 Ga–O"}, "saddle": {"its_unstable_mode_moves_most": "O", "moving_O's_metals": "Mg at 1.99 Å (4 O), Ga at 2.12 Å (5 O), In at 2.23 Å (5 O), In at 2.36 Å (5 O)", "atoms_within_3.5_Å_of_the_moving_O_xyz": "O 0.00 0.00 0.00; Mg 1.49 1.31 0.17; Ga -1.03 -1.19 -1.41; In -1.92 0.92 0.67; In -0.23 -1.60 1.72; O -1.98 -1.34 0.34; O 0.63 -1.50 -2.23; O -0.49 1.99 1.89; O 2.52 1.10 -1.51; O 2.52 0.92 1.78", "imaginary_wavenumber_cm⁻¹": 72}, "end": {"metals_about_the_emptied_site": "In2Mg2"}, "end_over_the_start_eV": {"r²SCAN": 0.16, "HSE06": 0.23, "DD-PBE0": 0.3, "HISS": 0.47, "HSE06, relaxed": 0.21}, "barrier_eV": {"r²SCAN": 0.89, "HSE06": 0.98, "DD-PBE0": 1.06, "HISS": 1.28, "HSE06, relaxed": 0.97}, "barrier's_range_across_methods": {"eV": 0.39, "percent_of_their_mean": 38}, "zero-point_change_eV": -0.04, "other_saddles_that_slow_it": [{"over_r²SCAN's_highest_eV": {"r²SCAN": -0.05, "HSE06": -0.07, "DD-PBE0": -0.1, "HISS": -0.18}, "imaginary_wavenumber_cm⁻¹": 116, "zero-point_change_eV": -0.03, "prefactor_THz": {"100 °C": 14.0, "250 °C": 12.0, "400 °C": 11.0}}], "rates": {"100 °C": {"prefactor_THz": 10.0, "log10_of_the_rate_per_second": {"r²SCAN": 1.0, "HSE06": -0.2, "DD-PBE0": -1.3, "HISS": -4.3, "HSE06, relaxed": -0.2}, "range_in_decades": 5.2}, "250 °C": {"prefactor_THz": 8.1, "log10_of_the_rate_per_second": {"r²SCAN": 4.3, "HSE06": 3.4, "DD-PBE0": 2.7, "HISS": 0.6, "HSE06, relaxed": 3.5}, "range_in_decades": 3.7}, "400 °C": {"prefactor_THz": 7.4, "log10_of_the_rate_per_second": {"r²SCAN": 6.1, "HSE06": 5.5, "DD-PBE0": 4.9, "HISS": 3.3, "HSE06, relaxed": 5.5}, "range_in_decades": 2.8}}, "notes": ["Its rates count the other saddle given too, while the barrier and the prefactor beside them are those of r²SCAN's highest alone. A height over it is from single points at both saddles, as the search left them, with spin tested only at a narrow gap. Relaxed HSE06 takes HSE06's."]}, {"hop": "the vacancy moves", "saddles_on_the_way": 2, "at_the_highest": "a rearrangement on the way", "film's_change": {"furthest_move": "O by 3.30 Å", "move_over_0.5_Å": "5 O, 1 In and 3 Ga", "bonds_broken": "2 In–O, 5 Ga–O and 2 Mg–O", "bonds_made": "3 In–O, 2 Ga–O and 2 Mg–O"}, "saddle": {"its_unstable_mode_moves_most": "Ga", "moving_O's_metals": "Mg at 2.02 Å (5 O), Ga at 2.03 Å (5 O), Ga at 2.22 Å (5 O), In at 2.28 Å (6 O)", "atoms_within_3.5_Å_of_the_moving_O_xyz": "O 0.00 0.00 0.00; Mg -1.38 -0.51 -1.38; Ga -0.55 1.91 -0.42; Ga -0.68 -1.83 1.07; In 2.17 0.58 -0.43; O -2.23 1.21 -0.98; O 1.23 2.43 -0.10; O 0.96 -2.53 0.66; O -2.20 -1.75 -0.07; O -0.02 -1.37 -2.63; O -1.05 2.71 1.17; O 2.82 -0.06 1.54; O 2.83 -1.43 -0.98; In 1.28 -2.86 -1.43", "imaginary_wavenumber_cm⁻¹": 94}, "end": {"metals_about_the_emptied_site": "InGa2Mg"}, "end_over_the_start_eV": {"r²SCAN": -0.28, "HSE06": -0.39, "DD-PBE0": -0.42, "HISS": -0.55, "HSE06, relaxed": -0.41}, "barrier_eV": {"r²SCAN": 1.06, "HSE06": 1.08, "DD-PBE0": 1.12, "HISS": 1.18, "HSE06, relaxed": 1.08}, "barrier's_range_across_methods": {"eV": 0.12, "percent_of_their_mean": 10}, "zero-point_change_eV": -0.01, "other_saddles_that_slow_it": [{"over_r²SCAN's_highest_eV": {"r²SCAN": -0.01, "HSE06": 0.0, "DD-PBE0": 0.01, "HISS": -0.02}, "imaginary_wavenumber_cm⁻¹": 123, "zero-point_change_eV": -0.01, "prefactor_THz": {"100 °C": 4.9, "250 °C": 5.1, "400 °C": 5.2}}], "rates": {"100 °C": {"prefactor_THz": 2.8, "log10_of_the_rate_per_second": {"r²SCAN": -2.1, "HSE06": -2.4, "DD-PBE0": -2.9, "HISS": -3.6, "HSE06, relaxed": -2.4}, "range_in_decades": 1.5}, "250 °C": {"prefactor_THz": 2.6, "log10_of_the_rate_per_second": {"r²SCAN": 2.0, "HSE06": 1.8, "DD-PBE0": 1.4, "HISS": 0.9, "HSE06, relaxed": 1.8}, "range_in_decades": 1.1}, "400 °C": {"prefactor_THz": 2.6, "log10_of_the_rate_per_second": {"r²SCAN": 4.3, "HSE06": 4.1, "DD-PBE0": 3.8, "HISS": 3.4, "HSE06, relaxed": 4.1}, "range_in_decades": 0.8}}, "notes": ["Its rates count the other saddle given too, while the barrier and the prefactor beside them are those of r²SCAN's highest alone. A height over it is from single points at both saddles, as the search left them, with spin tested only at a narrow gap. Relaxed HSE06 takes HSE06's."]}, {"hop": "the vacancy moves", "saddles_on_the_way": 2, "film's_change": {"furthest_move": "O by 2.28 Å", "move_over_0.5_Å": "9 O, 3 Ga, 1 In and 1 Mg", "bonds_broken": "2 In–O, 3 Ga–O and 2 Mg–O", "bonds_made": "4 In–O and 7 Ga–O"}, "saddle": {"its_unstable_mode_moves_most": "O", "moving_O's_metals": "Ga at 1.76 Å (5 O), Mg at 1.87 Å (5 O)", "atoms_within_3.5_Å_of_the_moving_O_xyz": "O 0.00 0.00 0.00; Ga 1.06 -0.89 1.09; Mg 0.28 0.78 -1.68; O 0.03 -0.65 2.83; O 2.59 -1.38 0.08; O -0.53 2.56 -1.39; O 0.32 -2.74 1.10; O -1.03 -0.08 -2.88; O -1.82 1.76 1.95; In -1.02 -2.07 -2.25; O 1.96 1.75 -1.91; In -0.17 1.48 3.14", "imaginary_wavenumber_cm⁻¹": 106}, "end": {"metals_about_the_emptied_site": "Ga2Mg"}, "end_over_the_start_eV": {"r²SCAN": 0.54, "HSE06": 0.6, "DD-PBE0": 0.65, "HISS": 0.76, "HSE06, relaxed": 0.59}, "barrier_eV": {"r²SCAN": 1.28, "HSE06": 1.33, "DD-PBE0": 1.37, "HISS": 1.47, "HSE06, relaxed": 1.33}, "barrier's_range_across_methods": {"eV": 0.19, "percent_of_their_mean": 14}, "zero-point_change_eV": -0.02, "rates": {"100 °C": {"prefactor_THz": 3.9, "log10_of_the_rate_per_second": {"r²SCAN": -4.7, "HSE06": -5.4, "DD-PBE0": -5.9, "HISS": -7.3, "HSE06, relaxed": -5.4}, "range_in_decades": 2.5}, "250 °C": {"prefactor_THz": 3.6, "log10_of_the_rate_per_second": {"r²SCAN": 0.2, "HSE06": -0.2, "DD-PBE0": -0.6, "HISS": -1.6, "HSE06, relaxed": -0.3}, "range_in_decades": 1.8}, "400 °C": {"prefactor_THz": 3.5, "log10_of_the_rate_per_second": {"r²SCAN": 2.9, "HSE06": 2.6, "DD-PBE0": 2.3, "HISS": 1.5, "HSE06, relaxed": 2.6}, "range_in_decades": 1.4}}}]}, {"charge": "0", "start": {"vacant_O_site_in_the_perfect_film": {"its_metals_(and_how_many_O_each_has)": "Ga at 1.84 Å (4 O), Mg at 2.06 Å (6 O), In at 2.07 Å (5 O)", "Bader_charge_e": -1.36, "electron's_potential_energy_over_the_mean_at_O_eV": 0.28}, "trapped_electrons": {"of_the_highest_filled_level": "In with 5 O has 40% (and gains 1.07 e)"}}, "search": "15 relaxations at neighbouring places, 25 NEBs and 25 saddles", "ionising": "It can give electrons to the conduction band. In r²SCAN the lowest such way found has its top 0.92 eV over the start. That is only an upper bound, and has no rate, since the band lies well over its true edge at this k-point. That way is lower than any hop that was found at this charge, so in r²SCAN it would probably ionise first.", "hops": [{"hop": "the vacancy moves", "saddles_on_the_way": 1, "film's_change": {"furthest_move": "O by 2.88 Å", "move_over_0.5_Å": "4 O, 3 In, 1 Ga and 1 Mg", "bonds_broken": "4 In–O, 1 Ga–O and 2 Mg–O", "bonds_made": "3 In–O, 3 Ga–O and 1 Mg–O"}, "saddle": {"its_unstable_mode_moves_most": "O", "moving_O's_metals": "Ga at 1.92 Å (5 O), Mg at 1.98 Å (4 O), In at 2.32 Å (2 O), In at 2.55 Å (6 O)", "atoms_within_3.5_Å_of_the_moving_O_xyz": "O 0.00 0.00 0.00; Ga -1.01 -1.08 -1.21; Mg 1.51 1.23 0.33; In -1.50 1.76 0.18; O -2.21 -1.16 0.33; In -1.17 -0.77 2.13; O -0.46 1.34 2.20; O 0.65 -1.47 -2.11; O 2.51 1.08 -1.37; Mg 1.34 -2.92 -0.91; O 2.54 0.98 1.95; Ga 2.66 -0.65 -2.05", "imaginary_wavenumber_cm⁻¹": 117}, "end": {"trapped_electrons": {"of_the_highest_filled_level": "In with 3 O has 36% (and gains 1.08 e)"}, "metals_about_the_emptied_site": "In2Mg2"}, "end_over_the_start_eV": {"r²SCAN": -0.47, "HSE06": -0.44, "DD-PBE0": -0.43, "HISS": -0.41, "HSE06, relaxed": -0.43}, "barrier_eV": {"r²SCAN": 1.18, "HSE06": 1.18, "DD-PBE0": 1.22, "HISS": 1.34, "HSE06, relaxed": 1.19}, "barrier's_range_across_methods": {"eV": 0.17, "percent_of_their_mean": 14}, "zero-point_change_eV": 0.0, "rates": {"100 °C": {"prefactor_THz": 1.9, "log10_of_the_rate_per_second": {"r²SCAN": -3.6, "HSE06": -3.7, "DD-PBE0": -4.2, "HISS": -5.9, "HSE06, relaxed": -3.7}, "range_in_decades": 2.2}, "250 °C": {"prefactor_THz": 1.9, "log10_of_the_rate_per_second": {"r²SCAN": 0.9, "HSE06": 0.9, "DD-PBE0": 0.5, "HISS": -0.7, "HSE06, relaxed": 0.8}, "range_in_decades": 1.6}, "400 °C": {"prefactor_THz": 1.9, "log10_of_the_rate_per_second": {"r²SCAN": 3.5, "HSE06": 3.4, "DD-PBE0": 3.2, "HISS": 2.2, "HSE06, relaxed": 3.4}, "range_in_decades": 1.2}}}], "notes": ["The search went on past any minimum in which its electrons stayed on the same two metals, or in the same lone pair of a Sn, Sb or Ge, and counted that as its own site."]}], "note_on_the_runs": "A run of rough relaxations has up to four, with the time of all and the steps of the longest.", "run_times": ["rough r²SCAN relaxations of a search, in our DFT code, 8 runs (153 atoms): 210 to 1,315 s each on 4 vCPUs (AMD EPYC, AMD EPYC 9755, Intel Xeon).", "rough r²SCAN bands, with their saddles and descents, in our DFT code, 54 runs (153 atoms): 139 to 2,790 s each on 4 vCPUs (AMD EPYC, AMD EPYC 9755, Intel Xeon).", "r²SCAN saddle search and single point, in our DFT code, 5 runs (153 atoms): 179 to 651 s each on 8 vCPUs (AMD EPYC, AMD EPYC 9755, Intel Xeon).", "single points in HSE06, DD-PBE0, HISS, with the search for lower states, in our DFT code, 7 runs (153 atoms): 587 to 1,577 s each on 16 vCPUs (AMD EPYC, AMD EPYC 9755, Intel Xeon).", "HSE06 saddle search and single point, in our DFT code, 4 runs (153 atoms): 736 to 1,050 s each on 16 vCPUs (AMD EPYC, AMD EPYC 9755).", "r²SCAN relaxation and single point, in our DFT code, 4 runs (153 atoms): 120 to 360 s each on 8 vCPUs (AMD EPYC, AMD EPYC 9755, Intel Xeon).", "HSE06 relaxation and single point, in our DFT code, 4 runs (153 atoms): 541 to 998 s each on 16 vCPUs (AMD EPYC, AMD EPYC 9755, Intel Xeon).", "the whole cell's rough r²SCAN force constants, by finite differences, in our DFT code, 7 runs (153 atoms): 138 to 181 s each on one H100.", "the whole cell's rough r²SCAN force constants, by finite differences, in our DFT code (153 atoms): 2,223 s on 16 vCPUs (AMD EPYC).", "single points in HSE06, DD-PBE0, HISS, with the search for lower states, in our DFT code (153 atoms): 1,645 s on 32 vCPUs (AMD EPYC).", "single points in r²SCAN, HSE06, DD-PBE0, HISS, with the search for lower states, in our DFT code, 4 runs (153 atoms): 40 to 42 s each on one H100."]}